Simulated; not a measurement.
{"formula": "La3CuAl3Sn2", "space_group": "P-62m", "property": "plasma frequency and Fermi velocity", "method": {"name": "r²SCAN", "program": "The DFT code and BoltzTraP2 26.3.1", "known_error": "In our tests on 28 metals, its plasma frequencies missed the measured ones by 13% in the median and were mostly too high, most of all in the magnets Fe and FeSn, at 1.7 and 2.6 times the measured."}, "notes": ["BoltzTraP2 interpolated the bands from 209 irreducible k-points. The sums over the Fermi surface are at 300 K, without spin–orbit coupling. The plasma frequency is Drude's, unscreened. All electrons are taken to have one mean free path λ, which isn't calculated. Correlations that make electrons heavier are left out."], "structure": {"cell": {"a": 7.591, "c": 4.5}, "sites": [["La", "3f", 0.3873, 0, 0], ["Cu", "1a", 0, 0, 0], ["Al", "3g", 0.7858, 0, 0.5], ["Sn", "2d", "1/3", "2/3", 0.5]], "relaxed_in": "r²SCAN", "starting_structure": "a guess, made by putting other elements into a known structure and scaling its cell"}, "values": {"plasma_frequency_eV": 2.94, "rms_fermi_velocity_1e5_m_per_s": 4.29, "resistivity_times_mean_free_path_1e-16_ohm_m2": 25.1, "lowest_plasma_frequency_eV": 2.61, "highest_plasma_frequency_eV": 3.1, "resistivity_times_mean_free_path_along_best_axis_1e-16_ohm_m2": 22.7, "resistivity_times_mean_free_path_along_worst_axis_1e-16_ohm_m2": 31.5}, "ground_state": {"method": "r²SCAN", "program": "dft", "energy_above_hull_meV_per_atom": 93, "magnetic_order": "none"}, "notes_on_the_results": {"notes": ["The plasma frequency is 3.10 eV in the ab plane and 2.61 along c, with a root mean square of 2.94. On their own k-mesh, these sums have 0.45 states per eV and atom at the Fermi level.", "The resistivity times λ is 22.7 × 10⁻¹⁶ Ω m² in the ab plane and 31.5 along c, with a harmonic mean of 25.1."]}, "run_times": {"this_property": ["r²SCAN single point with band energies (9 atoms, 243 k-points, bands at 42 k-points): 22 s on 4 vCPUs (AMD EPYC).", "r²SCAN single point with band energies, 4 runs (9 atoms, 243 k-points): from 14 s (bands at 96 k-points) to 22 s (bands at 320 k-points) on 16 vCPUs (AMD EPYC), summing to 72 s.", "BoltzTraP2, band interpolation and Boltzmann transport, 3 runs (9 atoms, 4 bands): from 3 s (42 irreducible k-points) to 5 s (209 irreducible k-points) on 4 vCPUs (AMD EPYC), summing to 12 s.", "Together these used 21 vCPU-minutes."]}}